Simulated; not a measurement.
{"reaction": "Al(CH3)2Cl + SiF4 → Al(CH3)ClF + SiF3CH3", "what": "Exchange of ligands in the gas: CH3 on Al changes places with F on the Si of SiF4.", "about": "One reaction of two uncharged molecules in the gas. The first is a precursor for atomic layer or chemical vapour deposition, a fragment of one or the product of its earlier exchanges, and the other a co-reactant, etchant, by-product or radical that it may meet. Such reactions run where doses overlap, and are only analogues of those on a surface. The reaction was listed by rule, so the same pair may react faster in another way, and its molecules may never have been made. Each is taken as a monomer, though some, such as BH3 and many of Al's, dimerise. Formulas show which atoms are joined, and no multiple bonds.", "method": {"program": "PySCF 2.15.1, in Gaussian basis sets with density fitting. Elements beyond Kr have scalar-relativistic core potentials, and lighter ones no relativity.", "search": "The learned potential OrbMol-v2 searched each molecule's shapes, conformers and spins. It sought the path from random guesses with the bonds half made, and by drawing the free molecules together, and followed each saddle down on both sides. Isomers of one complex are taken to interconvert freely.", "structures": "The lowest few forms of each molecule and the lowest path's saddles were relaxed in ωB97X-D3(BJ), in def2-TZVP with def2-SVP on C and H. So were that path's intermediates, and the reactants' complex and the deepest one where the potential binds them by over 34 kJ/mol, in one whole spin. That functional also gave the harmonic vibrations (by finite differences), the dipoles, the Mayer bond orders and the Hirshfeld charges, whose free atoms are spherical, spin-restricted Hartree–Fock ones.", "energies": "Single points on those structures in def2-TZVPD, with no counterpoise correction. ωB97M-V is the main method, and each molecule has the spin that is lowest in it. Open shells are unrestricted, and so is a singlet saddle, pair's complex or molecule with a partly filled d shell, where ωB97X-D3(BJ) finds that lower. Those states were tested for stability only in that functional, from which the others start. The d⁰ molecules of Cr, Ru and Os were tested too, unless a doubt says otherwise, but are taken as open shells only where all four functionals prefer that by 8 kJ/mol or more, since exact exchange favours it. Other singlet molecules are restricted and untested. r²SCAN has no exact exchange, and usually puts barriers too low. Spin–orbit coupling is left out, but for the levels of free O, OH and halogen atoms, which are from separate first-order PBE0 runs in our DFT code.", "CCSD(T)": "On restricted Hartree–Fock orbitals with a frozen core, in def2-TZVPP, plus MP2's change on going to def2-QZVPP. It isn't extrapolated to a complete basis. Transition metals' outer s and p shells, and the d shells of Ga to Br and In to I, are correlated in these valence bases with no counterpoise correction, which overbinds their saddles and complexes (by up to 26 kJ/mol, or 39%, in a few tests in MP2).", "thermal_terms": "Ideal gases at 1 bar, of rigid rotors with unscaled harmonic vibrations, each in one conformer. The entropy of modes under about 100 cm⁻¹ is damped by Grimme's formula. All the methods share these terms.", "rates": "Transition-state theory from the free reactants over each saddle, with Eckart's tunnelling. That is in series with their meeting, as hard spheres 5 Å across, and with the products' parting, by detailed balance with such a meeting (or for a single product, with its falling apart at kT/h). They're forward rates, in the limit of high pressure, with any complex in a steady state. An error of 10 kJ/mol changes one eightfold at 300 °C. The shared entropies' error can be tenfold too, and isn't in the spread."}, "known_errors": ["Against measurements on small molecules, ωB97M-V missed three of our five marks. Its reaction enthalpies are off by 7 kJ/mol on average (8%) in 27 cases with no transition metal, which passed, and by 20 (24%) in 14 with one, which missed. Its 16 rates of abstraction are off threefold on average, which passed. Its 12 other rates are off twentyfold, and their changes between like cases by 106%, which missed. The worst are its only two of transition metals: Ti(NMe2)4 with NH3 is ten million times too slow, for no known reason, and Fe(CO)4 with H2, which changes spin, 20,000 times too fast. Its 20 activation energies are off by 7 kJ/mol (42%), which missed. In that order CCSD(T), which lacks that Ti case, is off by 6%, 16%, elevenfold, eightfold and 21%. Four more cases have no calculated rate. Nearly all the rates are of silanes and germanes, and none is of Mo, W, Ru, Rh or Ir, nor of an exchange between centres, a silylation, an addition to an oxo or a transfer of O.", "In 47 random cases with a rate, most of them small, a separate search from other random starts gave one over ten times higher in 1 (2%), by 300,000 times, and over ten times lower in 2.", "DFT refines only the potential's lowest saddle for a stage, unless that fails. "], "molecules": {"Al(CH3)2Cl": {"spin": "singlet", "reacting_bonds": ["Al–C 1.94 Å, order 1.10"], "charges_e": ["Al +0.58"], "dipole_D": 2.18, "symmetry_number": 2}, "SiF4": {"spin": "singlet", "reacting_bonds": ["Si–F 1.57 Å, order 1.20"], "charges_e": ["Si +0.69"], "dipole_D": 0.0, "symmetry_number": 12}, "Al(CH3)ClF": {"spin": "singlet", "reacting_bonds": ["Al–F 1.65 Å, order 1.11"], "charges_e": ["Al +0.64"], "dipole_D": 2.23, "symmetry_number": 1}, "SiF3CH3": {"spin": "singlet", "reacting_bonds": ["Si–C 1.83 Å, order 1.18"], "charges_e": ["Si +0.59"], "dipole_D": 2.43, "symmetry_number": 3}}, "reaction_enthalpy_at_298_K_kJ_mol": {"ωB97M-V": -57.3, "PW6B95-D3(BJ)": -57.4, "PBE0-D3(BJ)": -57.1, "r²SCAN-D4": -56.4, "CCSD(T)": -53.6, "range": "3.8 kJ/mol, 7% of their mean size", "signs": "agree"}, "of_which_zero_point_kJ_mol": 2.6, "reaction_entropy_at_298_K_J_mol_K": 11.2, "ωB97M-V_reaction_free_energy_at_1_bar_kJ_mol": {"100 °C": -61.7, "200 °C": -63.3, "300 °C": -64.8, "400 °C": -66.4}, "paths": [{"whole_spin": "singlet", "tries": 128, "path": "The lowest found. A lower one may exist.", "stages": [{"saddle_between": "the reactants' complex and the products' complex, by descents on the potential, whose saddle is like this one", "imaginary_mode_cm-1": "119i", "enthalpy_over_the_free_reactants_at_298_K_kJ_mol": {"ωB97M-V": 35.8, "PW6B95-D3(BJ)": 33.5, "PBE0-D3(BJ)": 35.4, "r²SCAN-D4": 29.1, "CCSD(T)": 48.0, "range": "18.9 kJ/mol, 52% of their mean size", "signs": "agree"}, "of_which_zero_point_kJ_mol": 6.5, "entropy_at_298_K_J_mol_K": -179.0, "parting": ["Al–C 2.02 Å, order 0.74", "Si–F 1.70 Å, order 0.76"], "forming": ["Al–F 1.88 Å, order 0.47", "Si–C 2.29 Å, order 0.52"], "other_bonds_between_the_two": ["Al–Si 2.78 Å, order 0.13"], "charge_on_the_first_reactants_atoms_e": 0.06, "structure_Å": "Al 0.00 0.00 0.00; C 1.58 -0.67 0.86; H 1.33 -1.41 1.64; H 2.14 0.14 1.36; H 2.27 -1.16 0.15; C -0.90 -1.39 -1.17; H -1.46 -1.53 -0.22; H -0.15 -2.19 -1.24; H -1.69 -1.62 -1.89; Cl -1.38 1.25 0.98; F -0.12 1.38 -3.78; Si -0.51 0.25 -2.72; F -2.06 0.55 -2.61; F 0.08 -1.00 -3.50; F 0.47 0.97 -1.53"}], "lowest_complexes_found": [{"what": "the products' complex", "enthalpy_over_the_free_reactants_at_298_K_kJ_mol": {"ωB97M-V": -111.4, "PW6B95-D3(BJ)": -110.7, "PBE0-D3(BJ)": -107.2, "r²SCAN-D4": -112.2, "range": "5.0 kJ/mol, 5% of their mean size", "signs": "agree"}, "entropy_at_298_K_J_mol_K": -149.9, "parting": ["Al–C 3.68 Å, order 0.00", "Si–F 3.04 Å, order 0.04"], "forming": ["Al–F 1.68 Å, order 0.99", "Si–C 1.82 Å, order 1.21"], "other_bonds_between_the_two": ["Al–F 2.00 Å, order 0.34"], "charge_on_the_first_reactants_atoms_e": 0.12}]}], "rates": {"°C": [100, 200, 300, 400], "log10_rate_constant_cm3_per_molecule_and_s": {"ωB97M-V": [-20.8, -19.5, -18.7, -18.1], "PW6B95-D3(BJ)": [-20.5, -19.3, -18.5, -17.9], "PBE0-D3(BJ)": [-20.7, -19.5, -18.7, -18.0], "r²SCAN-D4": [-19.9, -18.8, -18.1, -17.6], "CCSD(T)": [-22.5, -20.9, -19.8, -19.0], "range": [2.6, 2.1, 1.7, 1.4]}, "ωB97M-V_log10_chance_per_collision": [-11.3, -10.1, -9.3, -8.7], "ωB97M-V_limited_at_300_°C_by": "a saddle", "ωB97M-V_tunnelling_factor_at_the_highest_saddle": [1.0, 1.0, 1.0, 1.0]}, "run_times": ["search over shapes, conformers and spins, with the learned potential OrbMol-v2, 4 runs (5 to 10 atoms): 18 to 28 s each on 4 vCPUs (AMD EPYC, Intel Xeon).", "ωB97X-D3(BJ) relaxations and vibrations, and single points in four functionals, in PySCF, 2 runs (7 to 10 atoms): 141 to 180 s each on 4 vCPUs (AMD EPYC, Intel Xeon).", "ωB97X-D3(BJ) relaxations and vibrations, and single points in four functionals, in PySCF, 2 runs (5 to 8 atoms): 58 to 91 s each on 8 vCPUs (AMD EPYC).", "search for a reaction's path, with the learned potential OrbMol-v2, 2 runs (15 atoms): 309 to 346 s each on 16 vCPUs (AMD EPYC).", "ωB97X-D3(BJ) saddle search and vibrations, and single points in four functionals, in PySCF (15 atoms): 1,101 s on 8 vCPUs (Intel Xeon).", "ωB97X-D3(BJ) relaxation of a complex, its vibrations, and single points in four functionals, in PySCF (15 atoms): 1,014 s on 8 vCPUs (AMD EPYC).", "CCSD(T) in a triple-zeta basis, and MP2 in that and a quadruple-zeta one, in PySCF (15 atoms): 2,255 s on 32 vCPUs (AMD EPYC).", "CCSD(T) in a triple-zeta basis, and MP2 in that and a quadruple-zeta one, in PySCF, 4 runs (5 to 10 atoms): 71 to 253 s each on 8 vCPUs (AMD EPYC)."]}